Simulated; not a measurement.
{"material": "Immm Na₂PtO₂(010) on P4/nmm BaHBr(001)", "family": "junctions of semiconductors and insulators", "design": {"substrate": "BaHBr", "film": "Na2PtO2", "fit": 1}, "method": "One abrupt interface between two stoichiometric slabs in vacuum, at 0 K, with the film strained to the substrate. Indices are on the axes of each space group's standard setting. Each crystal was relaxed beforehand in r²SCAN+rVV10 in VASP. The learned potential PET-MAD ranked its faces and endings, and with D3 chose the arrangement, and but for magnetic metals and some other magnets set the film's thinning and inner displacements and each slab's far face, which DFT holds as they are. r²SCAN+rVV10 in our DFT code (PAW, 480 eV, dipole correction) relaxed up to 6 Å on each side of the interface, and the same atoms of each slab alone, for up to three pairs of endings. The values are those of the pair with the highest work of separation less the cost of its two cuts, which is the potential's less what the bare slabs gain in DFT. Band edges are those of the unstrained bulk crystals in HSE06, plus any spin–orbit shift from r²SCAN in VASP, lined up by the atoms' potentials in each slab's middle, and followed to the interface along any field there.", "check_against_measurements": {"summary": "The valence offsets were compared with published measurements on 103 pairs, whatever face was measured, and the conduction offsets on 40, many of them derived from measured gaps. They were 0.91 and 0.93 eV off (root mean square). Half of the valence offsets were within 0.38 eV, but 19 missed by over 1 eV, and the worst by 3.9 eV. Sorted afterwards, those with a face that is said to be made neutral by a partly filled plane, or with a warning of a field, did no better than predicting no change, and those with a gap of over 6 eV were about 1.2 eV off. The work and the dipole are unchecked. About a fifth of the library was added after this comparison: most of its magnets, ordered alloys and semimetals, every crystal of over 24 atoms, and those with Pr, Nd or a noble gas.", "properties": {"valence offset": {"bar": "missed, with a mean error in a change of 0.92 eV, against a bar of 0.35 and 1.76 for predicting no change", "least_change_taken_as_resolved": "0.95 eV"}, "conduction offset": {"bar": "missed, with a mean error in a change of 0.70 eV, against a bar of 0.35 and 1.42 for predicting no change", "least_change_taken_as_resolved": "0.95 eV"}}}, "known_limit": "Our DFT code often warns that a k-mesh, which is shifted off Γ, lacks the crystal's symmetry. For 107 bulk crystals with that warning, the HSE06 gaps were within 0.1 eV of VASP's. Its effect on the slabs is untested.", "warnings": ["Nothing tests how far the two crystals would react in time, or whether this interface could be grown. Other faces, endings or oxygen contents can give very different values."], "caution": "Some of these results are doubtful; see the notes after them.", "substrate": {"formula": "BaHBr", "space_group": "P4/nmm", "lattice_lengths_A": [4.518, 4.518, 7.338], "face": "(001)", "cells_in_the_ending": 1, "outer_planes_before_relaxing": "Br, Ba at 1.1 Å, H₂ at 2.5 Å", "on_the_relaxed_bare_face": "each element's outermost atom lies at a depth of 0.0 Å for Br, 1.2 Å for Ba and 2.6 Å for H", "hse06_gap_eV": 4.08, "r2scan_rvv10_gap_without_spin_orbit_coupling_eV": 3.44, "spin_orbit_coupling_included": true, "bare_ionisation_energy_eV": 6.39, "bare_electron_affinity_eV": 2.32}, "film": {"formula": "Na2PtO2", "space_group": "Immm", "lattice_lengths_A": [3.136, 4.539, 9.351], "face": "(010)", "cells_in_the_ending": 1, "outer_planes_before_relaxing": "Na₂PtO₂, Na₂PtO₂ at 2.3 Å", "on_the_relaxed_bare_face": "each element's outermost atom lies at a depth of 0.0 Å for Na, 0.0 Å for O and 0.1 Å for Pt", "note": "The lattice lengths are the unstrained crystal's, and the bare levels the strained film's.", "hse06_gap_eV": 3.19, "r2scan_rvv10_gap_without_spin_orbit_coupling_eV": 1.97, "spin_orbit_coupling_included": true, "bare_ionisation_energy_eV": 4.28, "bare_electron_affinity_eV": 1.09}, "fit": "2 cells of Na₂PtO₂(010) on 3 of BaHBr(001), with [100] along [110], in 61.2 Å² and 134 atoms; the film is strained by +2.5% and +1.9% in the plane and −0.9% along its normal", "values": {"valence_offset_eV": 0.89, "conduction_offset_eV": 0.0, "work_of_separation_J_per_m2": 0.49, "shortest_distance_across_A": 2.92, "interface_dipole_eV": -1.22, "alignment": "between types I and II, as the two conduction edges are nearly level"}, "standard_errors": {}, "definitions": {"valence_offset_eV": "The film's valence edge less the substrate's.", "conduction_offset_eV": "The film's conduction edge less the substrate's.", "work_of_separation_J_per_m2": "The energy to part the interface into two relaxed slabs, with the film still strained.", "shortest_distance_across_A": "The shortest distance between an atom of the substrate and one of the film.", "interface_dipole_eV": "How far joining raises the film's levels against the substrate's, from where a common vacuum level puts them."}, "search": ["the learned potential PET-MAD, with D3's dispersion, relaxed 32 placings, and has a work of separation of 0.57 J/m² for this one", "BaHBr ends, before relaxing and in one cell of its face, in Br, Ba at 1.1 Å, H₂ at 2.5 Å", "Na₂PtO₂ ends, before relaxing and in one cell of its face, in Na₂PtO₂, Na₂PtO₂ at 2.3 Å"], "other_endings": [], "bonding": "shortest distance across 2.92 Å (O–Br, the film's atom first); contacts within 1.17 times their covalent radii and 0.7 Å of both atoms' shortest: O–Ba 3.3 per nm² at 3.06–3.16 Å, Na–Br 11.4 per nm² at 3.06–3.33 Å", "structure": {"cell_A": [[4.518, 4.518, 0.0], [-9.036, 4.518, 0.0], [0.0, 0.0, 51.2]], "symbols": "Br Ba H H Ba Br Br Ba H H Ba Br Br Ba H H Ba Br Br Ba H H Ba Br Br Ba H H Ba Br Br Ba H H Ba Br Br Ba H H Ba Br Br Ba H H Ba Br Br Ba H H Ba Br Na Na Pt O O Na Na Pt O O Na Na Pt O O Na Na Pt O O Na Na Pt O O Na Na Pt O O Na Na Pt O O Na Na Pt O O Na Na Pt O O Na Na Pt O O Na Na Pt O O Na Na Pt O O Na Na Pt O O Na Na Pt O O Na Na Pt O O Na Na Pt O O", "substrate_atoms": 54, "positions_from_the_learned_potential_A": [[-2.26, 4.52, 6.7], [-4.52, 6.78, 7.87], [-4.52, 4.52, 9.28], [-2.26, 6.78, 9.28], [-2.26, 4.52, 10.7], [-4.52, 6.78, 11.78], [-2.26, 4.52, 14.07], [-4.52, 6.78, 15.17], [-4.52, 4.52, 16.6], [-2.26, 6.78, 16.6], [-2.26, 4.52, 18.03], [-4.52, 6.78, 19.12], [-2.26, 4.52, 21.41], [-4.51, 6.77, 22.41], [-4.43, 4.61, 23.88], [-2.36, 6.69, 23.88], [-2.17, 4.42, 25.68], [-4.59, 6.79, 26.89], [-6.78, 4.52, 6.7], [0.0, 2.26, 7.87], [-4.52, 9.04, 9.28], [2.25, 2.26, 9.28], [-6.78, 4.52, 10.7], [0.0, 2.26, 11.78], [-6.78, 4.52, 14.07], [0.0, 2.26, 15.17], [0.0, 0.0, 16.6], [2.26, 2.26, 16.6], [-6.78, 4.52, 18.03], [0.0, 2.26, 19.12], [-6.78, 4.52, 21.41], [-0.03, 2.29, 22.57], [4.43, 4.43, 23.88], [2.34, 2.35, 23.87], [-6.77, 4.52, 24.91], [0.23, 2.02, 26.12], [2.26, 4.52, 6.7], [-4.52, 2.26, 7.87], [0.0, 4.52, 9.28], [-2.26, 2.26, 9.28], [2.25, 4.52, 10.7], [-4.52, 2.26, 11.78], [2.26, 4.52, 14.07], [-4.52, 2.26, 15.17], [0.0, 4.52, 16.6], [-2.26, 2.26, 16.6], [2.26, 4.52, 18.03], [-4.52, 2.26, 19.12], [2.26, 4.52, 21.41], [0.03, 6.75, 22.59], [-0.0, 4.5, 24.06], [-2.25, 2.26, 24.06], [2.18, 4.59, 25.57], [-4.72, 2.46, 26.06], [-2.57, 4.8, 44.49], [2.39, 4.35, 44.49], [-4.61, 6.83, 44.46], [-4.82, 4.79, 44.5], [-4.39, 8.87, 44.5], [2.12, 2.36, 42.25], [-2.3, 6.78, 42.25], [-2.35, 2.31, 42.32], [1.97, 4.78, 42.29], [-2.14, 4.37, 42.29], [-2.43, 4.65, 40.02], [2.25, 4.49, 40.02], [-4.6, 6.83, 40.02], [-2.55, 7.05, 40.02], [-4.4, 8.88, 40.02], [2.09, 2.39, 37.77], [-2.27, 6.75, 37.77], [-2.34, 2.31, 37.77], [1.97, 4.79, 37.77], [-2.14, 4.36, 37.77], [-2.43, 4.65, 35.52], [2.25, 4.49, 35.52], [-4.6, 6.83, 35.52], [-2.55, 7.05, 35.52], [-4.4, 8.88, 35.52], [2.1, 2.4, 33.28], [-2.28, 6.74, 33.28], [-2.35, 2.31, 33.29], [1.96, 4.78, 33.29], [-2.15, 4.37, 33.28], [-2.41, 4.63, 31.02], [2.22, 4.51, 31.03], [-4.61, 6.83, 31.05], [-4.81, 4.78, 31.02], [-4.41, 8.88, 31.03], [1.96, 2.48, 28.81], [-2.15, 6.66, 28.82], [-2.36, 2.31, 28.83], [1.96, 4.77, 28.71], [-2.16, 4.37, 28.68], [-4.83, 2.54, 44.49], [0.14, 2.09, 44.49], [-6.86, 4.57, 44.46], [-2.57, 7.05, 44.5], [-6.65, 6.61, 44.5], [-0.14, 0.1, 42.25], [-4.56, 4.52, 42.25], [-0.09, 4.57, 42.32], [-0.29, 2.52, 42.29], [0.12, 6.62, 42.29], [-4.68, 2.39, 40.02], [-0.01, 2.23, 40.02], [-6.86, 4.57, 40.02], [-4.81, 4.79, 40.02], [-6.66, 6.62, 40.02], [-0.17, 0.14, 37.77], [-4.53, 4.49, 37.77], [-0.09, 4.57, 37.77], [-0.29, 2.53, 37.77], [0.12, 6.62, 37.77], [-4.68, 2.39, 35.52], [-0.01, 2.23, 35.52], [-6.86, 4.57, 35.52], [-4.81, 4.79, 35.52], [-6.66, 6.62, 35.52], [-0.18, 0.13, 33.28], [-4.53, 4.5, 33.28], [-0.1, 4.57, 33.29], [-0.3, 2.52, 33.31], [0.11, 6.62, 33.3], [-4.7, 2.4, 31.11], [-0.01, 2.23, 31.11], [-6.87, 4.57, 30.99], [-2.56, 7.03, 31.02], [-6.67, 6.63, 31.02], [-0.27, 0.26, 28.82], [-4.44, 4.37, 28.81], [-0.1, 4.57, 28.83], [-0.33, 2.54, 28.94], [0.12, 6.61, 28.93]], "relaxed_positions_A": [[-2.26, 4.52, 6.7], [-4.52, 6.78, 7.87], [-4.52, 4.52, 9.28], [-2.26, 6.78, 9.28], [-2.26, 4.52, 10.7], [-4.52, 6.78, 11.78], [-2.26, 4.52, 14.07], [-4.52, 6.78, 15.17], [-4.52, 4.52, 16.6], [-2.26, 6.78, 16.6], [-2.26, 4.52, 18.03], [-4.52, 6.78, 19.12], [-2.26, 4.52, 21.41], [-4.52, 6.77, 22.4], [-4.42, 4.63, 23.88], [-2.38, 6.68, 23.88], [-2.18, 4.43, 25.66], [-4.56, 6.8, 26.94], [-6.78, 4.52, 6.7], [0.0, 2.26, 7.87], [-4.52, 9.04, 9.28], [2.25, 2.26, 9.28], [-6.78, 4.52, 10.7], [0.0, 2.26, 11.78], [-6.78, 4.52, 14.07], [0.0, 2.26, 15.17], [0.0, 0.0, 16.6], [2.26, 2.26, 16.6], [-6.78, 4.52, 18.03], [0.0, 2.26, 19.12], [-6.78, 4.52, 21.41], [-0.03, 2.29, 22.58], [4.41, 4.42, 23.88], [2.36, 2.36, 23.88], [-6.78, 4.52, 24.91], [0.24, 2.01, 26.13], [2.26, 4.52, 6.7], [-4.52, 2.26, 7.87], [0.0, 4.52, 9.28], [-2.26, 2.26, 9.28], [2.25, 4.52, 10.7], [-4.52, 2.26, 11.78], [2.26, 4.52, 14.07], [-4.52, 2.26, 15.17], [0.0, 4.52, 16.6], [-2.26, 2.26, 16.6], [2.26, 4.52, 18.03], [-4.52, 2.26, 19.12], [2.26, 4.52, 21.41], [0.02, 6.75, 22.59], [-0.01, 4.5, 24.05], [-2.25, 2.26, 24.05], [2.17, 4.6, 25.58], [-4.75, 2.48, 26.08], [-2.57, 4.8, 44.53], [2.39, 4.34, 44.52], [-4.61, 6.83, 44.5], [-4.83, 4.79, 44.54], [-4.39, 8.87, 44.54], [2.11, 2.36, 42.29], [-2.3, 6.78, 42.28], [-2.35, 2.31, 42.36], [1.96, 4.77, 42.33], [-2.15, 4.36, 42.33], [-2.43, 4.65, 40.06], [2.25, 4.48, 40.06], [-4.61, 6.83, 40.05], [-2.55, 7.04, 40.06], [-4.4, 8.87, 40.06], [2.09, 2.39, 37.81], [-2.27, 6.74, 37.81], [-2.35, 2.31, 37.81], [1.96, 4.78, 37.81], [-2.14, 4.35, 37.81], [-2.43, 4.65, 35.56], [2.25, 4.48, 35.56], [-4.61, 6.83, 35.56], [-2.55, 7.04, 35.56], [-4.4, 8.87, 35.56], [2.1, 2.39, 33.3], [-2.28, 6.74, 33.3], [-2.35, 2.31, 33.32], [1.96, 4.77, 33.31], [-2.15, 4.37, 33.31], [-2.4, 4.62, 31.03], [2.22, 4.52, 31.03], [-4.61, 6.83, 31.04], [-4.81, 4.77, 31.02], [-4.41, 8.88, 31.02], [1.96, 2.48, 28.8], [-2.14, 6.65, 28.82], [-2.35, 2.31, 28.84], [1.97, 4.77, 28.73], [-2.15, 4.37, 28.72], [-4.83, 2.54, 44.53], [0.13, 2.09, 44.52], [-6.87, 4.57, 44.5], [-2.57, 7.05, 44.54], [-6.65, 6.61, 44.54], [-0.14, 0.1, 42.29], [-4.56, 4.52, 42.28], [-0.09, 4.57, 42.36], [-0.3, 2.51, 42.33], [0.11, 6.62, 42.33], [-4.69, 2.39, 40.06], [-0.01, 2.22, 40.06], [-6.87, 4.57, 40.05], [-4.81, 4.78, 40.06], [-6.66, 6.61, 40.06], [-0.17, 0.13, 37.81], [-4.53, 4.48, 37.81], [-0.09, 4.57, 37.81], [-0.29, 2.53, 37.81], [0.11, 6.61, 37.81], [-4.69, 2.39, 35.56], [-0.01, 2.22, 35.56], [-6.87, 4.57, 35.56], [-4.81, 4.78, 35.56], [-6.66, 6.61, 35.56], [-0.18, 0.12, 33.3], [-4.52, 4.5, 33.3], [-0.09, 4.57, 33.32], [-0.29, 2.51, 33.33], [0.11, 6.62, 33.33], [-4.69, 2.39, 31.13], [-0.01, 2.23, 31.12], [-6.87, 4.57, 30.98], [-2.55, 7.03, 31.03], [-6.66, 6.62, 31.02], [-0.26, 0.26, 28.81], [-4.43, 4.36, 28.81], [-0.09, 4.57, 28.84], [-0.31, 2.54, 28.95], [0.13, 6.61, 28.95]], "largest_force_eV_per_A": 0.076}, "notes_on_the_results": {"warnings": ["Alone, the slab of Na₂PtO₂ has states deep in its gap, as a face that isn't fully reconstructed does. Its bare levels, the dipole and the work may therefore be far from a real surface's, and so may the line-up where the crystals hardly bond."]}, "run_times": ["structure search with the learned potential PET-MAD and D3 (134 atoms): 248 s on 16 vCPUs (AMD EPYC).", "r²SCAN+rVV10 potentials and edges of a bulk crystal in our DFT code, 2 runs (5 to 6 atoms): 4 to 5 s each on 16 vCPUs (AMD EPYC).", "HSE06 band edges of a bulk crystal in our DFT code, 2 runs (5 to 6 atoms): 5 to 7 s each on 16 vCPUs (AMD EPYC).", "r²SCAN+rVV10 relaxation of a slab in our DFT code, 3 runs (54 to 134 atoms): 22 to 222 s each on 16 vCPUs (AMD EPYC).", "r²SCAN+rVV10 single point of a slab in our DFT code, 3 runs (54 to 134 atoms): 23 to 78 s each on 16 vCPUs (AMD EPYC)."]}